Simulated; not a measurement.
{"what": "One Kr atom of 25 eV hits fluorinated monoclinic HfO₂(-111), with 18.3 F per nm², along the normal, as an ion from a plasma would", "aimed_at": "a point 0.1 Å from the highest Hf atom", "series": "Other records change one of the energy, the projectile, the angle, the aim and the surface.", "method": "Born–Oppenheimer dynamics on r²SCAN forces from plane-wave PAW DFT in VASP, at a cutoff of 400 eV, with the PAW files F_GW_new, Hf_sv_GW, O_GW_new and Kr_GW, the Γ point, Gaussian smearing of 0.08 eV and no dipole correction. Our script moved the atoms by velocity Verlet, with a varying time step. The slab was relaxed in r²SCAN, to forces of 0.04 eV/Å, and starts at rest, with no thermal or zero-point motion. The Kr arrives as a neutral atom with 25 eV far from the surface, and stands for an ion that has been neutralised on its way in. The atoms at the slab's back are on weak springs, with friction and a mass of at least 16 daltons, so that they take up the shock as a deep solid would. Atoms over 4.6 Å to the side of the first contact have a weaker friction, which takes up what would have spread sideways, unless the projectile has touched them or they're off their sites. Spin-polarised states are tried as atoms come loose. They're also tried every 70 steps while a bond is broken. From 146 fs on, up to 32 more trials come every four steps while a recoil of B, C, N, O, S, Se, Mo or W that has been torn from its bonds has no moment, or has come back with a high spin (when a lower one is tried), and up to 20 of them every ten steps while a bond is broken and there's no spin. A torn recoil counts as loose. If a trial's state is lower, and the atom or group that gains the moment is loose, that gets the difference back as motion, having been pulled back by too high a state. Otherwise the difference is lost. Whatever comes clear of the slab is taken out of the cell, and its energy is corrected for the rest of its way by calculating it and the slab apart. The run ends 60 fs after the last atom had 1 eV or was on its way out, or at a limit of time or steps. It goes on for up to 510 fs after the hardest collision while a halogen, or a projectile heavier than He, is driven in and most of the energy is potential, since it may then rebound. If a bond has changed, an atom other than H is over 2 Å from its place, or the slab has gained or lost an atom, it's then relaxed with its back held, which is a sudden quench.", "surface": "The slab was cut from the bulk crystal, with 3 trilayers, of which the lowest is held. Some of the top layer's O were each exchanged for two F, at places that were sought with the learned potential PET-MAD and ranked in r²SCAN+rVV10. That layer is an oxyfluoride, with about a quarter of the F below the surface. Its back has the same ending, which is held too. The cell is Hf₃₆O₄₈F₄₈, over 131 Å², and 10.8 Å thick. Here only 45 atoms count as its back, and the rest are free.", "known_errors": "This is one trajectory, and no yield or mean. The first collision changes smoothly with the aim and the energy, but what leaves and what damage stays can change wholly with a shift of a few tenths of an Å, as a real surface's vibrations would bring. The surface is undamaged, where one under a plasma is soon disordered. The electrons stay in their ground state, so an ion's neutralisation energy and any heating of the electrons are left out. Along the part of its path that lies no more than 1 Å outside the slab, Lindhard and Scharff's formula puts the projectile's loss to them at 0.8 eV (3% of its energy), which is only a rough guide for so slow an atom, and ignores the slab's gap, which should lessen it. The usual cells' sizes and frictions were tested with the learned potential NEP89 and a ZBL repulsion, on 780 impacts of Ar at 25 to 75 eV on 13 surfaces, against cells of about 800 to 1,500 atoms, which for the amorphous ones were wider but no deeper. The projectile's fate was the same in 97%, and the energy that it kept differed by a mean 0.4% of the impact's. Where either cell lost an atom off its top, both lost as many in about 70%. The counts of broken bonds differed by 28% of their mean. This sort of impact hasn't been checked against measurements.", "depths": "Depths count down from the host's top, which is the highest atom of its own elements in the slab at rest, outside any loose molecule, and are negative above that. Bonds are judged by distance.", "first_atoms_near_the_line_of_flight_in_r²SCAN": [{"atom": "F", "depth_Å": -1.78, "off_the_line_by_Å": 0.54, "bonded_to": "1 Hf", "its_shortest_bond_Å": 1.88, "Bader_charge_e": -0.63}, {"atom": "Hf", "depth_Å": 0.0, "off_the_line_by_Å": 0.1, "bonded_to": "3 O and 5 F", "its_shortest_bond_Å": 1.88, "Bader_charge_e": 2.75}, {"atom": "F", "depth_Å": 0.72, "off_the_line_by_Å": 1.97, "bonded_to": "3 Hf", "its_shortest_bond_Å": 2.18, "Bader_charge_e": -0.79}, {"atom": "O", "depth_Å": 1.71, "off_the_line_by_Å": 1.31, "bonded_to": "3 Hf", "its_shortest_bond_Å": 2.05, "Bader_charge_e": -1.29}], "outcome_in_r²SCAN": "The Kr is reflected, and keeps 2.23 eV (8.9% of its energy). Nothing else leaves within 297 fs. Once relaxed, atoms of the slab that have moved by over 1 Å: 3 F (the deepest began 0.7 Å beneath the host's top), of which 1 took a like atom's place. The furthest move is 2.69 Å. Bonds between its remaining atoms that are broken: 5 Hf–F and 1 Hf–O. New ones: 4 Hf–F and 1 Hf–O (2.18 to 2.46 Å).", "the_trajectory_in_r²SCAN": {"fs": 297, "steps": 124, "the_projectile's_greatest_depth_Å": -1.64, "its_closest_approaches_Å": {"F": 1.79, "Hf": 2.08, "O": 2.35}, "what_came_clear": [{"what": "Kr", "through": "the top", "clear_after_fs": 237, "kinetic_energy_far_away_eV": 2.23, "degrees_from_the_normal": 21, "turned_by_degrees": 159, "cost_of_the_rest_of_its_way_when_taken_out_eV": 0.02}], "greatest_kinetic_energy_of_one_of_the_slab's_atoms_eV": {"O": {"in_the_trajectory": 0.64, "from_a_head-on_collision_of_two_free_atoms": 13.46}, "Hf": {"in_the_trajectory": 4.26, "from_a_head-on_collision_of_two_free_atoms": 21.74}, "F": {"in_the_trajectory": 10.07, "from_a_head-on_collision_of_two_free_atoms": 15.07}}, "where_the_energy_is_at_the_end_eV": {"the_motion_of_all_that_left": 2.23, "the_motion_of_all_that_stayed": 7.96, "potential_energy": 8.87, "taken_up_by_friction": 6.3, "lost_by_the_total's_error": -0.36}, "some_steps": {"columns": ["fs", "the projectile's depth, Å", "its kinetic energy, eV", "its nearest atom, Å", "the slab's kinetic energy, eV", "the potential energy, eV"], "rows": [[1.3, -5.08, 25.01, "F 3.35", 0.0, -0.01], [9.8, -4.43, 24.87, "F 2.71", 0.0, 0.13], [18.4, -3.79, 23.31, "F 2.12", 0.1, 1.59], [29.1, -3.08, 14.73, "F 1.79", 3.72, 6.6], [41.1, -2.48, 9.36, "F 2.37", 10.49, 5.21], [56.6, -1.88, 4.8, "Hf 2.13", 11.79, 8.49], [91.4, -1.8, 1.33, "F 2.55", 12.52, 10.68], [125.5, -2.32, 1.58, "F 2.22", 8.23, 14.27], [156.8, -2.93, 2.16, "F 2.74", 7.37, 13.84], [210.2, -4.07, 2.25, "F 3.49", 8.77, 10.37], [237.2, -4.64, 2.24, "F 3.74", 7.65, 10.77], [279.2, null, null, null, 8.01, 9.29]]}}, "the_hardest_collision": {"about": "The step with the greatest force on the projectile, before anything had left. Its potential energy counts from the slab at rest and the projectile far away, and is a single point in each method on r²SCAN's structures.", "fs": 29.1, "depth_Å": -3.08, "nearest_atom": "F", "distance_Å": 1.79, "r²SCAN_force_eV_per_Å": 18.2, "the_projectile's_kinetic_energy_eV": 14.73, "potential_energy_eV": {"r²SCAN": 6.6, "r²SCAN+rVV10": 6.46, "PBEsol": 6.28, "RPBE": 7.07, "HSE06": 6.54}, "the_methods'_spread": "0.79 eV, which is 3% of the impact's energy"}, "afterwards": {"about": "The slab was relaxed in r²SCAN to forces of 0.07 eV/Å, which can leave a few tenths of an eV of strain. The lasting energy is that of this slab, and of each atom or group that was taken out, relaxed and at rest, over the untouched slab's and the free projectile's. The other methods' are single points on r²SCAN's structures.", "lasting_energy_eV (negative is downhill)": {"r²SCAN": 1.25, "r²SCAN+rVV10": 1.25, "PBEsol": 1.21, "RPBE": 1.26}, "methods_on_its_sign": "they agree", "starting_places_with_no_like_atom_within_1_Å": "2 F", "the_furthest_moves_of_over_1_Å": ["F from 0.24 0.48 1.78 to 1.40 1.77 -0.28", "F from 1.21 1.55 -0.72 to 1.27 0.52 -2.22", "F from 0.81 -4.17 0.96 to -0.08 -3.71 1.36"]}, "starting_structure": {"about": "36 atoms at and beneath the first contact, relaxed in r²SCAN. All places are in Cartesian Å, with x and y from the aim, and z from the host's top. The line of flight crosses x = y = 0 at z = 0.00.", "cell": [[11.87, 0.0, 0.0], [-4.945, 11.033, 0.0], [0.0, 0.0, 24.8]], "r²SCAN_gap_on_these_k-points_eV": 5.22, "atoms": ["F 0.24 0.48 1.78", "F 3.10 1.10 1.19", "F -3.17 -2.58 1.19", "F 1.48 3.19 0.96", "F 0.81 -4.17 0.96", "F -2.21 0.02 0.89", "F 1.67 -1.21 0.64", "F -3.94 2.47 0.64", "F -1.04 2.16 0.33", "Hf -0.09 -0.03 0.00", "O -0.93 -1.87 -0.09", "Hf -3.02 -1.43 -0.29", "Hf 3.25 2.25 -0.29", "Hf 0.15 3.62 -0.48", "Hf -0.51 -3.74 -0.48", "F 1.21 1.55 -0.72", "Hf 2.80 -1.57 -0.98", "Hf -2.80 2.10 -0.98", "F 1.49 -3.29 -1.08", "F -4.12 0.39 -1.08", "F 2.15 4.07 -1.09", "O 3.69 0.29 -1.21", "O -2.58 -3.39 -1.21", "O -1.92 3.96 -1.21", "O -1.66 0.37 -1.43", "O 1.05 -0.79 -1.71", "O 0.15 3.21 -2.42", "O -3.30 -1.43 -2.73", "O 2.96 2.24 -2.73", "O -2.52 2.19 -3.08", "O 3.09 -1.49 -3.08", "O -0.92 -1.66 -3.54", "Hf -2.02 0.13 -3.55", "Hf 1.03 -1.03 -3.77", "O -0.07 0.76 -3.78", "Hf 1.22 2.31 -3.97"]}, "run_times": ["r²SCAN relaxation in VASP (132 atoms): 1,731 s on 32 vCPUs (AMD EPYC).", "single points of a free atom or molecule in VASP, in several spin states (r²SCAN) (1 atoms): 33 s on 16 vCPUs (AMD EPYC).", "a leg of a r²SCAN trajectory in VASP, 3 runs (133 atoms): 1,620 to 7,424 s each on 32 vCPUs (AMD EPYC, Intel Xeon).", "r²SCAN relaxation in VASP, after an impact (132 atoms): 5,044 s on 32 vCPUs (AMD EPYC).", "single points in VASP (r²SCAN, r²SCAN+rVV10, PBEsol, RPBE), 3 runs (132 to 133 atoms): 383 to 544 s each on 32 vCPUs (AMD EPYC, Intel Xeon).", "single points of a free atom or molecule in VASP, in several spin states (r²SCAN, r²SCAN+rVV10, PBEsol, RPBE) (1 atoms): 46 s on 16 vCPUs (AMD EPYC).", "r²SCAN single point in VASP, with Bader's charges by critic2 (132 atoms): 262 s on 32 vCPUs (AMD EPYC).", "single points in VASP (r²SCAN, HSE06), 2 runs (132 to 133 atoms): 2,343 to 2,531 s each on 32 vCPUs (AMD EPYC).", "single points of a free atom or molecule in VASP, in several spin states (r²SCAN, HSE06) (1 atoms): 43 s on 16 vCPUs (AMD EPYC)."]}